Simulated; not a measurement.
{"formula": "SrPdPtGe2", "space_group": "P4/nmm", "property": "Bader charges", "method": {"name": "r²SCAN, with Bader's analysis of the density", "program": "our DFT code", "known_error": "In our tests on over 100 crystals, our DFT code's and VASP's mean charges of an element differed by 0.01 e in the median, and by about 0.3 e at most, in perchlorates, where our DFT code's match a calculation with all the electrons."}, "notes": ["Sites are numbered by element in the order of the structure's list, and are given only where an element's atoms differ by 0.05 e or more.", "A Bader charge is not an oxidation state: in a salt it's usually smaller, and in an alloy it also counts how the atoms share the space.", "Our own script averages the atoms' charges, and gives any maximum of the density on a bond between two like atoms of a non-metal or metalloid to those atoms.", "Electrons between the atoms, as in an electride, count as an atom's unless the density has a maximum there.", "The values leave out spin–orbit coupling."], "structure": {"origin_choice": 2, "cell": {"a": 4.448, "c": 9.952}, "sites": [["Sr", "2c", 0.25, 0.25, 0.2531], ["Pd", "2a", 0.75, 0.25, 0], ["Pt", "2c", 0.25, 0.25, 0.6227], ["Ge", "2b", 0.75, 0.25, 0.5], ["Ge", "2c", 0.25, 0.25, 0.8763]], "relaxed_in": "r²SCAN", "starting_structure": "a guess, made by putting other elements into another crystal's structure, and relaxing or resizing it with learned potentials"}, "values": {"mean_charges_e": {"Sr": 1.42, "Pd": -0.58, "Pt": -1.21, "Ge": 0.19}, "charges_of_unlike_sites_e": {"Ge1": 0.3, "Ge2": 0.07}, "mean_basin_volumes_Å3": {"Sr": 17.8, "Pd": 20.9, "Pt": 25.0, "Ge": 17.4}}, "ground_state": {"method": "r²SCAN", "program": "our DFT code", "energy_above_hull_meV_per_atom": 0, "magnetic_order": "none"}, "run_times": {"this_property": ["Our DFT code, r²SCAN single point with Bader charges (10 atoms, 432 k-points): 31 s on 4 vCPUs (AMD EPYC)."]}}